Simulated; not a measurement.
{"series": "O replaced by 2 F, on fluorinated monoclinic HfO₂(001), with 7.6 bridging F per nm²", "what_changes": "the coverage", "about": "These values are gathered from the members' own records, and the series may have further members that aren't given here. A pair of members is compared in the methods that have both. The methods disagree on it if two put it in opposite orders, each by more than any stated margin, and it's otherwise too close to tell if one is within that margin. Signs are counted likewise. A percentage is null where the mean size is within the margin. Agreement between methods doesn't show that they're right.", "quantities": [{"quantity": "the mean energy of O(surface) + 2 HF(g) → 2 F(surface) + H₂O(g), in eV", "methods_and_checks": ["r²SCAN+rVV10, on the lowest structures that a search on learned potentials and DFT's relaxations found. A mean or a change counts from the starting surface. RPBE, rev-vdW-DF2 and HSE06 are single points on the r²SCAN+rVV10 structures and lattice, and of those only rev-vdW-DF2 has dispersion. The cell keeps the untreated lattice, so a modified layer can be strained. Energies have no zero-point, thermal or spin–orbit terms, and none is a barrier. These values haven't been checked against measurements. "], "members": [{"member": "0.9 per nm², or 1/4 for each (1×1) cell of the unreconstructed face", "note": "Back bonds broken in the cell, besides those of the atoms that were exchanged: 2 (1 of them to the starting surface's bridging OH, NHₓ or F). Added atoms that lie beneath a neighbour: 0. New bonds among the surface's own atoms: 1 Hf–O and 1 Hf–F. Its own record lists a doubt.", "r²SCAN+rVV10": -2.04, "RPBE": -1.4, "rev-vdW-DF2": -1.76, "HSE06": -1.75}, {"member": "1.9 per nm², or 1/2 for each (1×1) cell of the unreconstructed face", "note": "Back bonds broken in the cell, besides those of the atoms that were exchanged: 4 (2 of them to the starting surface's bridging OH, NHₓ or F). Added atoms that lie beneath a neighbour: 0. New bonds among the surface's own atoms: 2 Hf–F and 2 Hf–O. Its own record lists a doubt.", "r²SCAN+rVV10": -1.97, "RPBE": -1.34, "rev-vdW-DF2": -1.7, "HSE06": -1.68}, {"member": "2.8 per nm², or 3/4 for each (1×1) cell of the unreconstructed face", "note": "Back bonds broken in the cell, besides those of the atoms that were exchanged: 2 (1 of them to the starting surface's bridging OH, NHₓ or F). Added atoms that lie beneath a neighbour: 0. New bonds among the surface's own atoms: 1 Hf–F and 1 Hf–O. Its own record lists a doubt.", "r²SCAN+rVV10": -1.9, "RPBE": -1.3, "rev-vdW-DF2": -1.63, "HSE06": -1.62}, {"member": "3.8 per nm², or 1 for each (1×1) cell of the unreconstructed face", "note": "The added atoms lie on the surface, and break none of its back bonds. Its own record lists a doubt.", "r²SCAN+rVV10": -1.86, "RPBE": -1.27, "rev-vdW-DF2": -1.59, "HSE06": -1.58}, {"member": "5.7 per nm², or 3/2 for each (1×1) cell of the unreconstructed face", "note": "Back bonds broken in the cell, besides those of the atoms that were exchanged: 0. Added atoms that lie beneath a neighbour: 4. Its own record lists a doubt.", "r²SCAN+rVV10": -1.59, "RPBE": -0.9, "rev-vdW-DF2": -1.31, "HSE06": -1.23}], "agreement": {"margin": 0.03, "all methods": {"on_each_member's_sign": {"agree": 5, "disagree": 0}, "on_each_pair's_order": {"agree": 9, "disagree": 0, "too_close_to_tell": 1}}, "RPBE against r²SCAN+rVV10": {"on_each_member's_sign": {"agree": 5, "disagree": 0}, "on_each_pair's_order": {"agree": 9, "disagree": 0, "too_close_to_tell": 1}, "mean_difference": 0.63, "mean_absolute_difference_as_percent_of_the_mean_size": 33.7, "mean_absolute_difference_in_changes_between_members_as_percent_of_their_mean_size": 23.8}, "rev-vdW-DF2 against r²SCAN+rVV10": {"on_each_member's_sign": {"agree": 5, "disagree": 0}, "on_each_pair's_order": {"agree": 10, "disagree": 0}, "mean_difference": 0.274, "mean_absolute_difference_as_percent_of_the_mean_size": 14.6, "mean_absolute_difference_in_changes_between_members_as_percent_of_their_mean_size": 3.0}, "HSE06 against r²SCAN+rVV10": {"on_each_member's_sign": {"agree": 5, "disagree": 0}, "on_each_pair's_order": {"agree": 10, "disagree": 0}, "mean_difference": 0.3, "mean_absolute_difference_as_percent_of_the_mean_size": 16.0, "mean_absolute_difference_in_changes_between_members_as_percent_of_their_mean_size": 16.8}}}, {"quantity": "the rise of the vacuum level over the slab's inside, in eV", "methods_and_checks": [{"for": ["0.9 per nm², or 1/4 for each (1×1) cell of the unreconstructed face", "1.9 per nm², or 1/2 for each (1×1) cell of the unreconstructed face", "2.8 per nm², or 3/4 for each (1×1) cell of the unreconstructed face", "5.7 per nm², or 3/2 for each (1×1) cell of the unreconstructed face"], "about": "r²SCAN+rVV10, on the lowest structures that a search on learned potentials and DFT's relaxations found. A mean or a change counts from the starting surface. RPBE, rev-vdW-DF2 and HSE06 are single points on the r²SCAN+rVV10 structures and lattice, and of those only rev-vdW-DF2 has dispersion. The cell keeps the untreated lattice, so a modified layer can be strained. Energies have no zero-point, thermal or spin–orbit terms, and none is a barrier. These values haven't been checked against measurements. A rebuilt layer's shift of levels depends on the structure that its search ended in, which all the methods share. In 76 such layers a second search moved it by a mean 22% (0.24 eV) in r²SCAN+rVV10, and by up to 2 eV, with a change of sign. It moved 78 plain overlayers' shifts by a mean 4%, and seven of those by 0.05 to 0.5 eV."}, {"for": ["3.8 per nm², or 1 for each (1×1) cell of the unreconstructed face"], "about": "r²SCAN+rVV10, on the lowest structures that a search on learned potentials and DFT's relaxations found. A mean or a change counts from the starting surface. RPBE, rev-vdW-DF2 and HSE06 are single points on the r²SCAN+rVV10 structures and lattice, and of those only rev-vdW-DF2 has dispersion. The cell keeps the untreated lattice, so a modified layer can be strained. Energies have no zero-point, thermal or spin–orbit terms, and none is a barrier. These values haven't been checked against measurements. "}], "members": [{"member": "0.9 per nm², or 1/4 for each (1×1) cell of the unreconstructed face", "note": "Its own record lists a doubt.", "r²SCAN+rVV10": 0.26, "RPBE": 0.25, "rev-vdW-DF2": 0.25, "HSE06": 0.28}, {"member": "1.9 per nm², or 1/2 for each (1×1) cell of the unreconstructed face", "note": "Its own record lists a doubt.", "r²SCAN+rVV10": 0.52, "RPBE": 0.51, "rev-vdW-DF2": 0.49, "HSE06": 0.55}, {"member": "2.8 per nm², or 3/4 for each (1×1) cell of the unreconstructed face", "note": "Its own record lists a doubt.", "r²SCAN+rVV10": 0.92, "RPBE": 0.9, "rev-vdW-DF2": 0.87, "HSE06": 0.98}, {"member": "3.8 per nm², or 1 for each (1×1) cell of the unreconstructed face", "note": "Its own record lists a doubt.", "r²SCAN+rVV10": 1.29, "RPBE": 1.25, "rev-vdW-DF2": 1.22, "HSE06": 1.39}, {"member": "5.7 per nm², or 3/2 for each (1×1) cell of the unreconstructed face", "note": "Its own record lists a doubt.", "r²SCAN+rVV10": 1.19, "RPBE": 1.16, "rev-vdW-DF2": 1.12, "HSE06": 1.29}], "agreement": {"margin": 0.03, "all methods": {"on_each_member's_sign": {"agree": 5, "disagree": 0}, "on_each_pair's_order": {"agree": 10, "disagree": 0}}, "RPBE against r²SCAN+rVV10": {"on_each_member's_sign": {"agree": 5, "disagree": 0}, "on_each_pair's_order": {"agree": 10, "disagree": 0}, "mean_difference": -0.022, "mean_absolute_difference_as_percent_of_the_mean_size": 2.6, "mean_absolute_difference_in_changes_between_members_as_percent_of_their_mean_size": 2.9}, "rev-vdW-DF2 against r²SCAN+rVV10": {"on_each_member's_sign": {"agree": 5, "disagree": 0}, "on_each_pair's_order": {"agree": 10, "disagree": 0}, "mean_difference": -0.046, "mean_absolute_difference_as_percent_of_the_mean_size": 5.5, "mean_absolute_difference_in_changes_between_members_as_percent_of_their_mean_size": 5.9}, "HSE06 against r²SCAN+rVV10": {"on_each_member's_sign": {"agree": 5, "disagree": 0}, "on_each_pair's_order": {"agree": 10, "disagree": 0}, "mean_difference": 0.062, "mean_absolute_difference_as_percent_of_the_mean_size": 7.4, "mean_absolute_difference_in_changes_between_members_as_percent_of_their_mean_size": 8.4}}}, {"quantity": "the energy to take off HfF₄(g), in eV", "methods_and_checks": ["r²SCAN+rVV10. Each value is one local removal from the lowest structure that a search found, with ligands from within 5 Å. What stays behind was only relaxed, so a value is an upper bound, and can jump by several eV between members with the atom that was within reach and how well its hole heals. All the methods share those structures, so their agreement doesn't make such a jump a trend in etching. None has been checked against a measurement. RPBE, rev-vdW-DF2 and HSE06 are single points on the r²SCAN+rVV10 structures and lattice, and of those only rev-vdW-DF2 has dispersion. The cell keeps the untreated lattice, so a modified layer can be strained. Energies have no zero-point, thermal or spin–orbit terms, and none is a barrier."], "members": [{"member": "0.9 per nm², or 1/4 for each (1×1) cell of the unreconstructed face", "note": "Bonds cut: 3 Hf–O and 3 Hf–F. It had 4 of its 4 ligands already. Its own record lists a doubt.", "r²SCAN+rVV10": 5.43, "RPBE": 2.41, "rev-vdW-DF2": 4.43, "HSE06": 4.1}, {"member": "1.9 per nm², or 1/2 for each (1×1) cell of the unreconstructed face", "note": "Bonds cut: 3 Hf–O and 3 Hf–F. It had 4 of its 4 ligands already. With the rest in its lowest known form it would be 4.94 eV in r²SCAN+rVV10. Its own record lists a doubt.", "r²SCAN+rVV10": 5.33, "RPBE": 2.28, "rev-vdW-DF2": 4.34, "HSE06": 3.98}, {"member": "2.8 per nm², or 3/4 for each (1×1) cell of the unreconstructed face", "note": "Bonds cut: 3 Hf–O and 3 Hf–F. It had 4 of its 4 ligands already. Its own record lists a doubt.", "r²SCAN+rVV10": 5.04, "RPBE": 2.08, "rev-vdW-DF2": 4.08, "HSE06": 3.68}, {"member": "3.8 per nm², or 1 for each (1×1) cell of the unreconstructed face", "note": "Bonds cut: 4 Hf–O and 7 Hf–F. It had 3 of its 4 ligands, but by the net change it left 3 of those behind, and took 4 from other atoms. Its own record lists a doubt.", "r²SCAN+rVV10": 4.91, "RPBE": 1.66, "rev-vdW-DF2": 3.87, "HSE06": 3.5}, {"member": "5.7 per nm², or 3/2 for each (1×1) cell of the unreconstructed face", "note": "Bonds cut: 3 Hf–O and 9 Hf–F. It had 4 of its 4 ligands, but by the net change it left 3 of those behind, and took 3 from other atoms. Its own record lists a doubt.", "r²SCAN+rVV10": 3.83, "RPBE": 0.31, "rev-vdW-DF2": 2.79, "HSE06": 2.14}], "agreement": {"margin": 0.03, "all methods": {"on_each_member's_sign": {"agree": 5, "disagree": 0}, "on_each_pair's_order": {"agree": 10, "disagree": 0}}, "RPBE against r²SCAN+rVV10": {"on_each_member's_sign": {"agree": 5, "disagree": 0}, "on_each_pair's_order": {"agree": 10, "disagree": 0}, "mean_difference": -3.16, "mean_absolute_difference_as_percent_of_the_mean_size": 64.4, "mean_absolute_difference_in_changes_between_members_as_percent_of_their_mean_size": 37.3}, "rev-vdW-DF2 against r²SCAN+rVV10": {"on_each_member's_sign": {"agree": 5, "disagree": 0}, "on_each_pair's_order": {"agree": 10, "disagree": 0}, "mean_difference": -1.01, "mean_absolute_difference_as_percent_of_the_mean_size": 20.5, "mean_absolute_difference_in_changes_between_members_as_percent_of_their_mean_size": 5.8}, "HSE06 against r²SCAN+rVV10": {"on_each_member's_sign": {"agree": 5, "disagree": 0}, "on_each_pair's_order": {"agree": 10, "disagree": 0}, "mean_difference": -1.43, "mean_absolute_difference_as_percent_of_the_mean_size": 29.1, "mean_absolute_difference_in_changes_between_members_as_percent_of_their_mean_size": 21.5}}}]}